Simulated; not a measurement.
{"series": "On amorphous GaF₃, one Ga atom takes 1 of a neutral base", "what_changes": "the ligand", "about": "These values are gathered from the members' own records, and the series may have further members that aren't given here. A pair of members is compared in the methods that have both. The methods disagree on it if two put it in opposite orders, each by more than any stated margin, and it's otherwise too close to tell if one is within that margin. Signs are counted likewise. A percentage is null where the mean size is within the margin. Agreement between methods doesn't show that they're right.", "quantities": [{"quantity": "the energy to take up the last ligand, in eV", "methods_and_checks": ["A model of a step in thermal atomic layer etching. Materials and reagents are varied systematically, so this pair needn't be a known or workable etch. Each value is the energy of its equation's right side less the left, so a large positive one is a very unfavourable step. What isn't in square brackets is a gas. Each gas is the one written molecule, though some would condense or form dimers, as those of Al and Ga do strongly. Plane-wave PAW DFT, with no zero-point terms. Learned potentials proposed the structures, r²SCAN+rVV10 converged them, and any other method is a single point on those. RPBE has no dispersion term, so can put a state that dispersion binds, as it does a large adsorbed molecule, far too high. This sort of step hasn't been checked against measurements on surfaces. With two or more ligands on the atom, one search alone can miss a far lower form. "], "members": [{"member": "NH₃", "note": "[surface] + NH₃ → [Ga with 1 NH₃]. Its own record lists a doubt.", "r²SCAN+rVV10": -1.7, "HSE06-D3(BJ)": -1.55, "rev-vdW-DF2": -1.48, "RPBE": -0.74, "ωB97M-V": -1.59}, {"member": "PMe₃", "note": "[surface] + PMe₃ → [Ga with 1 PMe₃]. PMe₃ is trimethylphosphine. Its own record lists a doubt.", "r²SCAN+rVV10": -1.92, "HSE06-D3(BJ)": -1.88, "rev-vdW-DF2": -1.77, "RPBE": -1.05, "ωB97M-V": -1.79}], "agreement": {"margin": 0.03, "all methods but RPBE": {"on_each_member's_sign": {"agree": 2, "disagree": 0}, "on_each_pair's_order": {"agree": 1, "disagree": 0}}, "all methods": {"on_each_member's_sign": {"agree": 2, "disagree": 0}, "on_each_pair's_order": {"agree": 1, "disagree": 0}}, "HSE06-D3(BJ) against r²SCAN+rVV10": {"on_each_member's_sign": {"agree": 2, "disagree": 0}, "on_each_pair's_order": {"agree": 1, "disagree": 0}, "mean_difference": 0.095, "mean_absolute_difference_as_percent_of_the_mean_size": 5.2, "mean_absolute_difference_in_changes_between_members_as_percent_of_their_mean_size": 50.0}, "rev-vdW-DF2 against r²SCAN+rVV10": {"on_each_member's_sign": {"agree": 2, "disagree": 0}, "on_each_pair's_order": {"agree": 1, "disagree": 0}, "mean_difference": 0.185, "mean_absolute_difference_as_percent_of_the_mean_size": 10.2, "mean_absolute_difference_in_changes_between_members_as_percent_of_their_mean_size": 31.8}, "ωB97M-V against r²SCAN+rVV10": {"on_each_member's_sign": {"agree": 2, "disagree": 0}, "on_each_pair's_order": {"agree": 1, "disagree": 0}, "mean_difference": 0.12, "mean_absolute_difference_as_percent_of_the_mean_size": 6.6, "mean_absolute_difference_in_changes_between_members_as_percent_of_their_mean_size": 9.1}, "RPBE against r²SCAN+rVV10": {"on_each_member's_sign": {"agree": 2, "disagree": 0}, "on_each_pair's_order": {"agree": 1, "disagree": 0}, "mean_difference": 0.915, "mean_absolute_difference_as_percent_of_the_mean_size": 50.6, "mean_absolute_difference_in_changes_between_members_as_percent_of_their_mean_size": 40.9}}}, {"quantity": "the energy for the atom to leave with its ligands, in eV", "methods_and_checks": ["A model of a step in thermal atomic layer etching. Materials and reagents are varied systematically, so this pair needn't be a known or workable etch. Each value is the energy of its equation's right side less the left, so a large positive one is a very unfavourable step. What isn't in square brackets is a gas. Each gas is the one written molecule, though some would condense or form dimers, as those of Al and Ga do strongly. Plane-wave PAW DFT, with no zero-point terms. Learned potentials proposed the structures, r²SCAN+rVV10 converged them, and any other method is a single point on those. RPBE has no dispersion term, so can put a state that dispersion binds, as it does a large adsorbed molecule, far too high. This sort of step hasn't been checked against measurements on surfaces. With two or more ligands on the atom, one search alone can miss a far lower form. "], "members": [{"member": "NH₃", "note": "[Ga with 1 NH₃] → [vacancy] + GaF₃(NH₃). In r²SCAN+rVV10 the vacancy can heal by 0.1 eV. Its own record lists a doubt.", "r²SCAN+rVV10": 3.07, "HSE06-D3(BJ)": 2.68, "rev-vdW-DF2": 2.39, "RPBE": 1.12, "ωB97M-V": 2.91}, {"member": "PMe₃", "note": "[Ga with 1 PMe₃] → [vacancy] + GaF₃(PMe₃). In r²SCAN+rVV10 the vacancy can heal by 0.1 eV. Its own record lists a doubt.", "r²SCAN+rVV10": 3.18, "HSE06-D3(BJ)": 2.87, "rev-vdW-DF2": 2.58, "RPBE": 1.35, "ωB97M-V": 3.08}], "agreement": {"margin": 0.03, "all methods but RPBE": {"on_each_member's_sign": {"agree": 2, "disagree": 0}, "on_each_pair's_order": {"agree": 1, "disagree": 0}}, "all methods": {"on_each_member's_sign": {"agree": 2, "disagree": 0}, "on_each_pair's_order": {"agree": 1, "disagree": 0}}, "HSE06-D3(BJ) against r²SCAN+rVV10": {"on_each_member's_sign": {"agree": 2, "disagree": 0}, "on_each_pair's_order": {"agree": 1, "disagree": 0}, "mean_difference": -0.35, "mean_absolute_difference_as_percent_of_the_mean_size": 11.2, "mean_absolute_difference_in_changes_between_members_as_percent_of_their_mean_size": 72.7}, "rev-vdW-DF2 against r²SCAN+rVV10": {"on_each_member's_sign": {"agree": 2, "disagree": 0}, "on_each_pair's_order": {"agree": 1, "disagree": 0}, "mean_difference": -0.64, "mean_absolute_difference_as_percent_of_the_mean_size": 20.5, "mean_absolute_difference_in_changes_between_members_as_percent_of_their_mean_size": 72.7}, "ωB97M-V against r²SCAN+rVV10": {"on_each_member's_sign": {"agree": 2, "disagree": 0}, "on_each_pair's_order": {"agree": 1, "disagree": 0}, "mean_difference": -0.13, "mean_absolute_difference_as_percent_of_the_mean_size": 4.2, "mean_absolute_difference_in_changes_between_members_as_percent_of_their_mean_size": 54.5}, "RPBE against r²SCAN+rVV10": {"on_each_member's_sign": {"agree": 2, "disagree": 0}, "on_each_pair's_order": {"agree": 1, "disagree": 0}, "mean_difference": -1.89, "mean_absolute_difference_as_percent_of_the_mean_size": 60.5, "mean_absolute_difference_in_changes_between_members_as_percent_of_their_mean_size": 109.1}}}, {"quantity": "the energy of the whole removal from this site, in eV", "methods_and_checks": ["A model of a step in thermal atomic layer etching. Materials and reagents are varied systematically, so this pair needn't be a known or workable etch. Each value is the energy of its equation's right side less the left, so a large positive one is a very unfavourable step. What isn't in square brackets is a gas. Each gas is the one written molecule, though some would condense or form dimers, as those of Al and Ga do strongly. Plane-wave PAW DFT, with no zero-point terms. Learned potentials proposed the structures, r²SCAN+rVV10 converged them, and any other method is a single point on those. RPBE has no dispersion term, so can put a state that dispersion binds, as it does a large adsorbed molecule, far too high. This sort of step hasn't been checked against measurements on surfaces. With two or more ligands on the atom, one search alone can miss a far lower form. "], "members": [{"member": "NH₃", "note": "[surface] + NH₃ → [vacancy] + GaF₃(NH₃). In r²SCAN+rVV10 the vacancy can heal by 0.1 eV. Its own record lists a doubt.", "r²SCAN+rVV10": 1.37, "HSE06-D3(BJ)": 1.12, "rev-vdW-DF2": 0.91, "RPBE": 0.38, "ωB97M-V": 1.32}, {"member": "PMe₃", "note": "[surface] + PMe₃ → [vacancy] + GaF₃(PMe₃). In r²SCAN+rVV10 the vacancy can heal by 0.1 eV. Its own record lists a doubt.", "r²SCAN+rVV10": 1.26, "HSE06-D3(BJ)": 0.99, "rev-vdW-DF2": 0.81, "RPBE": 0.3, "ωB97M-V": 1.29}], "agreement": {"margin": 0.03, "all methods but RPBE": {"on_each_member's_sign": {"agree": 2, "disagree": 0}, "on_each_pair's_order": {"agree": 0, "disagree": 0, "too_close_to_tell": 1}}, "all methods": {"on_each_member's_sign": {"agree": 2, "disagree": 0}, "on_each_pair's_order": {"agree": 0, "disagree": 0, "too_close_to_tell": 1}}, "HSE06-D3(BJ) against r²SCAN+rVV10": {"on_each_member's_sign": {"agree": 2, "disagree": 0}, "on_each_pair's_order": {"agree": 1, "disagree": 0}, "mean_difference": -0.26, "mean_absolute_difference_as_percent_of_the_mean_size": 19.8, "mean_absolute_difference_in_changes_between_members_as_percent_of_their_mean_size": 18.2}, "rev-vdW-DF2 against r²SCAN+rVV10": {"on_each_member's_sign": {"agree": 2, "disagree": 0}, "on_each_pair's_order": {"agree": 1, "disagree": 0}, "mean_difference": -0.455, "mean_absolute_difference_as_percent_of_the_mean_size": 34.6, "mean_absolute_difference_in_changes_between_members_as_percent_of_their_mean_size": 9.1}, "ωB97M-V against r²SCAN+rVV10": {"on_each_member's_sign": {"agree": 2, "disagree": 0}, "on_each_pair's_order": {"agree": 0, "disagree": 0, "too_close_to_tell": 1}, "mean_difference": -0.01, "mean_absolute_difference_as_percent_of_the_mean_size": 3.0, "mean_absolute_difference_in_changes_between_members_as_percent_of_their_mean_size": 72.7}, "RPBE against r²SCAN+rVV10": {"on_each_member's_sign": {"agree": 2, "disagree": 0}, "on_each_pair's_order": {"agree": 1, "disagree": 0}, "mean_difference": -0.975, "mean_absolute_difference_as_percent_of_the_mean_size": 74.1, "mean_absolute_difference_in_changes_between_members_as_percent_of_their_mean_size": 27.3}}}]}